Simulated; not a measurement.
{"material": "P6₃/mmc TaS₂(0001) on P-1 HfZrO₄(101) [baddeleyite (-101)]", "family": "metals on semiconductors and insulators", "design": {"substrate": "HfZrO4", "film": "TaS2", "fit": 1}, "method": "One abrupt interface between two stoichiometric slabs in vacuum, at 0 K, with the film strained to the substrate. Indices are on the axes of each space group's standard setting. Each crystal was relaxed beforehand in r²SCAN+rVV10 in VASP. The learned potential PET-MAD ranked its faces and endings, and with D3 chose the arrangement, and but for magnetic metals and some other magnets set the film's thinning and inner displacements and each slab's far face, which DFT holds as they are. r²SCAN+rVV10 in our DFT code (PAW, 480 eV, dipole correction) relaxed up to 6 Å on each side of the interface, and the same atoms of each slab alone, for up to three pairs of endings. The values are those of the pair with the highest work of separation less the cost of its two cuts, which is the potential's less what the bare slabs gain in DFT. Band edges are those of the unstrained bulk crystals in HSE06, plus any spin–orbit shift from r²SCAN in VASP, lined up by the atoms' potentials in each slab's middle, and followed to the interface along any field there.", "check_against_measurements": {"summary": "The barriers were compared with published measurements on 249 pairs, whatever face was measured and with a pair's two barriers related by its measured gap, and were 0.45 eV off for electrons and 0.53 for holes (root mean square), with the largest misses on wide gaps. Their differences between two substrates under one metal beat predicting none, though for electrons only narrowly without the gaps of over 5 eV, but those between two metals on one substrate didn't: they were 0.44 eV off against 0.38, though 70% of those measured at 0.2 eV or more had the right sign. The works were compared with those of 62 pairs, mostly from liquid drops on ceramics or glass and then raised by 28% (the median by which the solid metals' calculated surface energies exceed their liquids' measured surface tensions), and were 0.76 J/m² too high on average, most of all on nitrides, SiC and diamond, and their differences were worse than predicting none (1.04 against 0.54 J/m²). The dipole is unchecked. Where two metals' barriers were calculated to differ by 0.65 eV or more, the measured difference was typically a third of that, so a ranking of metals is the calculation's, and may not hold in real contacts. The 25 electron barriers that were calculated at 0.6 eV or less, with 1.5 eV or more for holes, were 0.5 eV too low on average. About a fifth of the library was added after this comparison: most of its magnets, ordered alloys and semimetals, every crystal of over 24 atoms, and those with Pr, Nd or a noble gas. Eleven electron barriers with those metals, seven of them Cr's, were then 0.77 eV off, or 0.43 without Cr on BN, which was 2.2 eV too low. Three more were stopped unfinished.", "properties": {"electron barrier": {"bar": "missed, with an error in a change of substrate of 0.63 eV, against a bar of 0.40 and 1.31 for predicting no change", "least_change_taken_as_resolved": "0.65 eV"}, "hole barrier": {"bar": "missed, with an error in a change of substrate of 0.80 eV, against a bar of 0.40 and 1.71 for predicting no change", "least_change_taken_as_resolved": "0.8 eV"}}, "failed": {"a barrier's change between two metals on one substrate": "an error of 0.44 eV, against a bar of 0.40 and 0.38 for predicting no change", "work of separation": "an error in a change of 1.04 J/m², against a bar of 0.45 and 0.54 for predicting no change"}}, "known_limit": "Against measurements of liquid metals on crystals with a gap, this method's works of separation did worse than predicting no change. They are those of ideal, clean faces, and can be many times the measured ones, above all on diamond, SiC and nitrides.", "warnings": ["Under this face, HfZrO₄'s ordered cell has planes with unlike shares of Hf and Zr, where a random alloy's are alike. So its bare levels and the values belong to this ordering and ending, and needn't be the alloy's.", "HfZrO₄ is a small ordered cell, which stands for a crystal whose mixed atoms are usually disordered. Its gap and band edges may differ from a random one's by a few tenths of an eV.", "Nothing tests how far the two crystals would react in time, or whether this interface could be grown. Other faces, endings or oxygen contents can give very different values."], "caution": "Some of these results are doubtful; see the notes after them.", "substrate": {"formula": "HfZrO4", "space_group": "P-1", "lattice_lengths_A": [5.118, 5.194, 5.295], "face": "(101)", "cells_in_the_ending": 1, "outer_planes_before_relaxing": "O, HfO at 0.7 Å, HfO at 1.1 Å, O₂ at 1.9 Å (the cut goes through a plane of O₂, and leaves it partly filled, with O)", "on_the_relaxed_bare_face": "each element's outermost atom lies at a depth of 0.0 Å for O, 1.0 Å for Hf and 2.6 Å for Zr", "hse06_gap_eV": 5.37, "r2scan_rvv10_gap_without_spin_orbit_coupling_eV": 4.29, "spin_orbit_coupling_included": true, "bare_ionisation_energy_eV": 7.6, "bare_electron_affinity_eV": 2.23}, "film": {"formula": "TaS2", "space_group": "P6_3/mmc", "lattice_lengths_A": [3.322, 3.322, 12.152], "face": "(0001)", "cells_in_the_ending": 1, "outer_planes_before_relaxing": "S, Ta at 1.6 Å", "on_the_relaxed_bare_face": "each element's outermost atom lies at a depth of 0.0 Å for S and 1.6 Å for Ta", "note": "The lattice lengths are the unstrained crystal's, and the bare levels the strained film's.", "bare_work_function_eV": 6.1}, "fit": "11 cells of TaS₂(0001) on 3 of HfZrO₄(101), with [14-50] along [1-1-1], in 105.0 Å² and 246 atoms; the film is strained by +3.6% and −3.6% in the plane and −0.1% along its normal", "values": {"electron_barrier_eV": 3.16, "hole_barrier_eV": 2.2, "work_of_separation_J_per_m2": 0.55, "shortest_distance_across_A": 1.62, "interface_dipole_eV": 0.71}, "standard_errors": {"work_of_separation_J_per_m2": 0.01, "electron_barrier_eV": 0.01, "hole_barrier_eV": 0.01, "interface_dipole_eV": 0.07}, "definitions": {"electron_barrier_eV": "The substrate's conduction edge less the Fermi level.", "hole_barrier_eV": "The Fermi level less the substrate's valence edge.", "work_of_separation_J_per_m2": "The energy to part the interface into two relaxed slabs, with the film still strained.", "shortest_distance_across_A": "The shortest distance between an atom of the substrate and one of the film.", "interface_dipole_eV": "How far joining raises the film's levels against the substrate's, from where a common vacuum level puts them.", "standard_errors": "Rough allowances for tied endings, a field in a slab, charge in r²SCAN's bands or a semimetal's gap on the k-mesh. They aren't statistical, and leave out the method's own error."}, "search": ["the learned potential PET-MAD, with D3's dispersion, relaxed 32 placings of 2 pairs of endings, and has a work of separation of 0.65 J/m² for this one", "HfZrO₄ ends, before relaxing and in one cell of its face, in O, HfO at 0.7 Å, HfO at 1.1 Å, O₂ at 1.9 Å (the cut goes through a plane of O₂, and leaves it partly filled, with O)", "TaS₂ ends, before relaxing and in one cell of its face, in S, Ta at 1.6 Å", "HfZrO₄'s indices are on its ordered cell's axes, and its (101) is the (-101) face of its parent baddeleyite"], "other_endings": ["in the same DFT with HfZrO₄ ending in O, ZrO at 0.7 Å, ZrO at 1.1 Å, O₂ at 1.9 Å (the cut goes through a plane of O₂, and leaves it partly filled, with O), which ranks 0.02 J/m² behind: electron barrier 3.15 eV, hole barrier 2.22 eV, dipole +0.85 eV and work of separation 0.53 J/m², with a bare ionisation energy of 7.47 eV for HfZrO₄ and S–O nearest across (its joined cell's furthest atom, of O, moved 0.65 Å)", "another pair of endings ties with the first, in this ranking or in the potential's alone, so its values could have come first"], "bonding": "shortest distance across 1.62 Å (S–O, the film's atom first); contacts within 1.17 times their covalent radii and 0.7 Å of both atoms' shortest: S–O 1.0 per nm² at 1.62 Å, S–Hf 3.8 per nm² at 2.75–3.18 Å", "structure": {"cell_A": [[5.195, 6.738, 0.0], [-10.386, 6.738, 0.0], [0.0, 0.0, 44.8]], "symbols": "O Zr O O Zr O O Hf O O Hf O O Zr O O Zr O O Hf O O Hf O O Zr O O Zr O O Hf O O Hf O O Zr O O Zr O O Hf O O Hf O O Zr O O Zr O O Hf O O Hf O O Zr O O Zr O O Hf O O Hf O O Zr O O Zr O O Hf O O Hf O O Zr O O Zr O O Hf O O Hf O O Zr O O Zr O O Hf O O Hf O O Zr O O Zr O O Hf O O Hf O O Zr O O Zr O O Hf O O Hf O O Zr O O Zr O O Hf O O Hf O O Zr O O Zr O O Hf O O Hf O O Zr O O Zr O O Hf O O Hf O O Zr O O Zr O O Hf O O Hf O S Ta S S Ta S S Ta S S Ta S S Ta S S Ta S S Ta S S Ta S S Ta S S Ta S S Ta S S Ta S S Ta S S Ta S S Ta S S Ta S S Ta S S Ta S S Ta S S Ta S S Ta S S Ta S", "substrate_atoms": 180, "positions_from_the_learned_potential_A": [[-0.34, 7.59, 6.98], [-5.31, 5.8, 7.92], [-1.17, 10.57, 7.9], [-3.9, 10.93, 8.12], [-5.04, 9.06, 8.3], [-4.18, 7.08, 8.97], [-6.83, 6.02, 9.16], [-2.38, 10.78, 9.6], [-1.28, 8.78, 9.81], [-3.78, 9.25, 10.14], [-2.75, 7.31, 10.35], [-3.41, 12.08, 10.88], [-6.02, 4.21, 11.07], [-0.17, 9.06, 11.74], [-1.21, 7.06, 11.89], [-3.87, 7.52, 12.13], [-4.92, 12.26, 12.24], [-4.28, 10.33, 12.91], [-1.69, 9.22, 13.1], [-2.34, 7.27, 13.71], [-6.5, 5.29, 13.86], [-3.8, 12.51, 14.12], [-2.76, 10.53, 14.26], [-3.41, 8.58, 14.88], [-0.83, 7.47, 15.07], [-5.37, 5.52, 15.71], [-1.23, 10.28, 15.85], [-3.88, 10.75, 16.09], [-4.93, 8.77, 16.23], [-4.29, 6.83, 16.88], [-6.9, 5.72, 17.07], [-2.35, 10.5, 17.68], [-1.32, 8.52, 17.83], [-3.81, 9.01, 18.08], [-2.78, 7.02, 18.23], [-3.43, 11.81, 18.84], [-6.03, 3.96, 19.03], [-0.19, 8.75, 19.68], [-1.25, 6.77, 19.82], [-3.89, 7.25, 20.06], [-4.95, 12.01, 20.2], [-4.3, 10.06, 20.85], [-1.71, 8.95, 21.04], [-2.39, 7.03, 21.68], [-6.51, 5.03, 21.81], [-3.82, 12.22, 22.04], [-2.79, 10.24, 22.2], [-3.48, 8.33, 22.81], [-0.94, 7.17, 23.13], [-5.36, 5.27, 23.67], [-1.22, 10.08, 23.78], [-3.87, 10.49, 24.07], [-5.02, 8.5, 24.35], [-9.31, 6.55, 24.62], [-6.61, 5.44, 25.26], [-2.47, 10.27, 25.6], [-1.31, 8.35, 25.74], [-3.77, 8.72, 26.01], [-2.67, 6.92, 26.12], [-3.4, 11.63, 26.62], [-5.54, 7.59, 6.98], [-5.31, 12.54, 7.92], [-6.37, 10.57, 7.9], [1.3, 4.19, 8.12], [0.15, 2.32, 8.3], [-9.37, 7.08, 8.97], [3.56, 6.02, 9.16], [2.81, 4.04, 9.6], [-6.47, 8.78, 9.81], [1.41, 2.52, 10.14], [-7.94, 7.31, 10.35], [1.79, 5.34, 10.88], [-6.02, 10.95, 11.07], [-5.36, 9.06, 11.74], [-6.4, 7.06, 11.89], [-9.06, 7.52, 12.13], [0.27, 5.52, 12.24], [0.92, 3.59, 12.91], [-6.88, 9.22, 13.1], [-7.53, 7.27, 13.71], [3.89, 5.29, 13.86], [1.4, 5.77, 14.12], [2.43, 3.79, 14.26], [-8.61, 8.58, 14.88], [-6.02, 7.47, 15.07], [-5.37, 12.26, 15.71], [-6.43, 10.28, 15.85], [1.31, 4.02, 16.09], [0.26, 2.03, 16.23], [-9.48, 6.83, 16.88], [3.49, 5.72, 17.07], [2.84, 3.77, 17.68], [-6.51, 8.52, 17.83], [1.38, 2.27, 18.08], [-7.97, 7.02, 18.23], [1.77, 5.07, 18.84], [-6.03, 10.7, 19.03], [-5.39, 8.75, 19.68], [-6.44, 6.77, 19.82], [-9.09, 7.25, 20.06], [0.25, 5.27, 20.2], [0.89, 3.32, 20.85], [-6.91, 8.95, 21.04], [-7.55, 7.01, 21.67], [3.87, 5.02, 21.8], [1.36, 5.5, 22.05], [2.4, 3.5, 22.19], [-8.67, 8.33, 22.76], [-6.08, 7.17, 23.11], [-5.39, 11.97, 23.63], [-6.46, 10.05, 23.8], [1.31, 3.74, 24.05], [0.23, 1.74, 24.24], [1.03, 6.58, 24.66], [3.76, 5.42, 25.25], [-7.72, 10.18, 25.61], [-6.56, 8.34, 25.77], [1.35, 1.92, 25.95], [-8.0, 6.75, 26.08], [1.73, 4.88, 26.58], [-0.35, 0.86, 6.98], [-0.12, 5.8, 7.92], [-1.18, 3.84, 7.9], [-3.9, 4.19, 8.12], [0.15, 9.06, 8.3], [1.02, 7.08, 8.97], [-1.63, 6.02, 9.16], [-2.38, 4.04, 9.6], [-1.28, 2.04, 9.81], [-3.78, 2.52, 10.14], [2.45, 7.31, 10.35], [-3.41, 5.34, 10.88], [-0.83, 4.21, 11.07], [-0.17, 2.32, 11.74], [3.99, 7.06, 11.89], [1.32, 7.52, 12.13], [-4.93, 5.52, 12.24], [-4.28, 3.59, 12.91], [-1.69, 2.49, 13.1], [2.85, 7.27, 13.71], [-1.3, 5.29, 13.86], [-3.8, 5.77, 14.12], [-2.76, 3.79, 14.26], [1.78, 8.58, 14.88], [-0.83, 0.73, 15.07], [-0.18, 5.52, 15.71], [-1.23, 3.54, 15.85], [-3.88, 4.02, 16.09], [0.26, 8.77, 16.23], [0.9, 6.83, 16.88], [-1.7, 5.72, 17.07], [-2.35, 3.77, 17.68], [-1.32, 1.78, 17.83], [1.38, 9.01, 18.08], [2.42, 7.02, 18.23], [-3.43, 5.07, 18.84], [-0.84, 3.96, 19.03], [-0.19, 2.02, 19.68], [3.95, 6.77, 19.82], [1.3, 7.25, 20.06], [-4.95, 5.27, 20.2], [-4.3, 3.32, 20.85], [-1.72, 2.21, 21.04], [2.81, 7.01, 21.66], [-1.32, 5.03, 21.83], [-3.82, 5.49, 22.06], [-2.79, 3.51, 22.19], [1.7, 8.35, 22.77], [4.27, 7.15, 23.08], [-0.22, 5.27, 23.67], [-1.25, 3.31, 23.8], [-3.83, 3.77, 24.13], [0.23, 8.52, 24.27], [-4.12, 6.54, 24.81], [-1.55, 5.37, 25.3], [-2.37, 3.35, 25.59], [-1.35, 1.57, 25.69], [1.42, 8.7, 25.96], [2.42, 6.69, 26.08], [-3.12, 4.86, 27.21], [1.56, 6.65, 37.82], [-0.3, 7.26, 36.26], [1.56, 6.65, 34.72], [0.95, 8.49, 31.84], [-0.47, 7.23, 30.3], [0.96, 8.41, 28.73], [-6.46, 10.94, 37.82], [2.06, 4.81, 36.26], [-6.46, 10.94, 34.72], [3.37, 6.02, 31.75], [1.88, 4.82, 30.25], [3.31, 6.12, 28.68], [-4.1, 8.49, 37.82], [-5.97, 9.1, 36.26], [-4.1, 8.49, 34.72], [-4.7, 10.33, 31.74], [-6.12, 9.09, 30.21], [-4.74, 10.31, 28.64], [-2.69, 2.98, 37.82], [-4.55, 3.59, 36.26], [-2.69, 2.98, 34.72], [-3.31, 4.79, 31.69], [-4.79, 3.5, 30.21], [-3.24, 4.77, 28.83], [-0.33, 0.53, 37.82], [3.01, 7.88, 36.26], [-0.33, 0.53, 34.72], [-0.89, 2.33, 31.83], [2.82, 7.9, 30.3], [-0.95, 2.4, 28.69], [-3.16, 11.55, 37.82], [-5.02, 12.16, 36.26], [-3.16, 11.55, 34.72], [-8.93, 6.65, 31.7], [-5.17, 12.16, 30.16], [-8.92, 6.73, 28.64], [-0.8, 9.1, 37.82], [-2.66, 9.71, 36.26], [-0.8, 9.1, 34.72], [-1.44, 10.91, 31.72], [-2.88, 9.71, 30.16], [-1.38, 10.86, 28.6], [-1.74, 6.04, 37.82], [-3.6, 6.65, 36.26], [-1.74, 6.04, 34.72], [-2.38, 7.89, 31.75], [-3.85, 6.67, 30.24], [-2.35, 7.76, 28.66], [0.62, 3.59, 37.82], [-1.24, 4.2, 36.26], [0.62, 3.59, 34.72], [0.06, 5.42, 31.86], [-1.33, 4.17, 30.31], [-0.01, 5.43, 28.73], [-7.41, 7.88, 37.82], [1.12, 1.75, 36.26], [-7.41, 7.88, 34.72], [-7.98, 9.71, 31.77], [0.94, 1.8, 30.22], [-7.96, 9.75, 28.68], [-5.05, 5.43, 37.82], [-6.91, 6.04, 36.26], [-5.05, 5.43, 34.72], [-5.69, 7.24, 31.76], [-7.08, 6.0, 30.17], [-5.64, 7.23, 28.62]], "relaxed_positions_A": [[-0.34, 7.59, 6.98], [-5.31, 5.8, 7.92], [-1.17, 10.57, 7.9], [-3.9, 10.93, 8.12], [-5.04, 9.06, 8.3], [-4.18, 7.08, 8.97], [-6.83, 6.02, 9.16], [-2.38, 10.78, 9.6], [-1.28, 8.78, 9.81], [-3.78, 9.25, 10.14], [-2.75, 7.31, 10.35], [-3.41, 12.08, 10.88], [-6.02, 4.21, 11.07], [-0.17, 9.06, 11.74], [-1.21, 7.06, 11.89], [-3.87, 7.52, 12.13], [-4.92, 12.26, 12.24], [-4.28, 10.33, 12.91], [-1.69, 9.22, 13.1], [-2.34, 7.27, 13.71], [-6.5, 5.29, 13.86], [-3.8, 12.51, 14.12], [-2.76, 10.53, 14.26], [-3.41, 8.58, 14.88], [-0.83, 7.47, 15.07], [-5.37, 5.52, 15.71], [-1.23, 10.28, 15.85], [-3.88, 10.75, 16.09], [-4.93, 8.77, 16.23], [-4.29, 6.83, 16.88], [-6.9, 5.72, 17.07], [-2.35, 10.5, 17.68], [-1.32, 8.52, 17.83], [-3.81, 9.01, 18.08], [-2.78, 7.02, 18.23], [-3.43, 11.81, 18.84], [-6.03, 3.96, 19.03], [-0.19, 8.75, 19.68], [-1.25, 6.77, 19.82], [-3.89, 7.25, 20.06], [-4.95, 12.01, 20.2], [-4.3, 10.06, 20.85], [-1.71, 8.95, 21.04], [-2.39, 7.02, 21.69], [-6.51, 5.03, 21.81], [-3.82, 12.23, 22.04], [-2.79, 10.24, 22.2], [-3.48, 8.32, 22.81], [-0.94, 7.16, 23.14], [-5.36, 5.26, 23.66], [-1.22, 10.07, 23.78], [-3.87, 10.49, 24.07], [-5.01, 8.49, 24.34], [-9.31, 6.54, 24.62], [-6.63, 5.44, 25.23], [-2.47, 10.27, 25.58], [-1.31, 8.34, 25.75], [-3.76, 8.72, 26.0], [-2.67, 6.93, 26.11], [-3.37, 11.63, 26.65], [-5.54, 7.59, 6.98], [-5.31, 12.54, 7.92], [-6.37, 10.57, 7.9], [1.3, 4.19, 8.12], [0.15, 2.32, 8.3], [-9.37, 7.08, 8.97], [3.56, 6.02, 9.16], [2.81, 4.04, 9.6], [-6.47, 8.78, 9.81], [1.41, 2.52, 10.14], [-7.94, 7.31, 10.35], [1.79, 5.34, 10.88], [-6.02, 10.95, 11.07], [-5.36, 9.06, 11.74], [-6.4, 7.06, 11.89], [-9.06, 7.52, 12.13], [0.27, 5.52, 12.24], [0.92, 3.59, 12.91], [-6.88, 9.22, 13.1], [-7.53, 7.27, 13.71], [3.89, 5.29, 13.86], [1.4, 5.77, 14.12], [2.43, 3.79, 14.26], [-8.61, 8.58, 14.88], [-6.02, 7.47, 15.07], [-5.37, 12.26, 15.71], [-6.43, 10.28, 15.85], [1.31, 4.02, 16.09], [0.26, 2.03, 16.23], [-9.48, 6.83, 16.88], [3.49, 5.72, 17.07], [2.84, 3.77, 17.68], [-6.51, 8.52, 17.83], [1.38, 2.27, 18.08], [-7.97, 7.02, 18.23], [1.77, 5.07, 18.84], [-6.03, 10.7, 19.03], [-5.39, 8.75, 19.68], [-6.44, 6.77, 19.82], [-9.09, 7.25, 20.06], [0.25, 5.27, 20.2], [0.89, 3.32, 20.85], [-6.91, 8.95, 21.04], [-7.55, 7.01, 21.67], [3.86, 5.02, 21.79], [1.36, 5.5, 22.06], [2.4, 3.5, 22.19], [-8.66, 8.33, 22.77], [-6.08, 7.17, 23.11], [-5.39, 11.97, 23.61], [-6.45, 10.04, 23.78], [1.3, 3.74, 24.05], [0.23, 1.73, 24.24], [1.03, 6.56, 24.67], [3.75, 5.42, 25.21], [-7.71, 10.18, 25.6], [-6.55, 8.34, 25.77], [1.36, 1.92, 25.95], [-8.0, 6.75, 26.07], [1.77, 4.88, 26.61], [-0.35, 0.86, 6.98], [-0.12, 5.8, 7.92], [-1.18, 3.84, 7.9], [-3.9, 4.19, 8.12], [0.15, 9.06, 8.3], [1.02, 7.08, 8.97], [-1.63, 6.02, 9.16], [-2.38, 4.04, 9.6], [-1.28, 2.04, 9.81], [-3.78, 2.52, 10.14], [2.45, 7.31, 10.35], [-3.41, 5.34, 10.88], [-0.83, 4.21, 11.07], [-0.17, 2.32, 11.74], [3.99, 7.06, 11.89], [1.32, 7.52, 12.13], [-4.93, 5.52, 12.24], [-4.28, 3.59, 12.91], [-1.69, 2.49, 13.1], [2.85, 7.27, 13.71], [-1.3, 5.29, 13.86], [-3.8, 5.77, 14.12], [-2.76, 3.79, 14.26], [1.78, 8.58, 14.88], [-0.83, 0.73, 15.07], [-0.18, 5.52, 15.71], [-1.23, 3.54, 15.85], [-3.88, 4.02, 16.09], [0.26, 8.77, 16.23], [0.9, 6.83, 16.88], [-1.7, 5.72, 17.07], [-2.35, 3.77, 17.68], [-1.32, 1.78, 17.83], [1.38, 9.01, 18.08], [2.42, 7.02, 18.23], [-3.43, 5.07, 18.84], [-0.84, 3.96, 19.03], [-0.19, 2.02, 19.68], [3.95, 6.77, 19.82], [1.3, 7.25, 20.06], [-4.95, 5.27, 20.2], [-4.3, 3.32, 20.85], [-1.72, 2.21, 21.04], [2.81, 7.01, 21.67], [-1.32, 5.02, 21.82], [-3.82, 5.49, 22.06], [-2.79, 3.51, 22.19], [1.71, 8.34, 22.78], [4.27, 7.16, 23.08], [-0.22, 5.26, 23.66], [-1.26, 3.3, 23.79], [-3.83, 3.76, 24.12], [0.23, 8.52, 24.27], [-4.12, 6.52, 24.81], [-1.57, 5.36, 25.29], [-2.37, 3.35, 25.57], [-1.34, 1.59, 25.7], [1.42, 8.69, 25.96], [2.43, 6.68, 26.06], [-3.1, 4.9, 27.28], [1.56, 6.65, 37.9], [-0.3, 7.26, 36.34], [1.56, 6.65, 34.8], [0.98, 8.5, 31.9], [-0.46, 7.3, 30.35], [0.97, 8.46, 28.75], [-6.46, 10.94, 37.9], [2.06, 4.81, 36.34], [-6.46, 10.93, 34.8], [3.38, 6.02, 31.77], [1.85, 4.81, 30.29], [3.32, 6.11, 28.74], [-4.1, 8.49, 37.9], [-5.97, 9.1, 36.34], [-4.1, 8.48, 34.8], [-4.67, 10.35, 31.82], [-6.06, 9.1, 30.28], [-4.72, 10.33, 28.67], [-2.69, 2.97, 37.9], [-4.55, 3.58, 36.34], [-2.69, 2.97, 34.8], [-3.29, 4.82, 31.68], [-4.81, 3.5, 30.29], [-3.23, 4.81, 28.89], [-0.33, 0.52, 37.9], [3.0, 7.87, 36.34], [-0.33, 0.52, 34.8], [-0.9, 2.32, 31.88], [2.8, 7.92, 30.34], [-0.94, 2.38, 28.73], [-3.16, 11.55, 37.9], [-5.02, 12.16, 36.34], [-3.16, 11.55, 34.8], [-8.93, 6.69, 31.76], [-5.12, 12.14, 30.23], [-8.93, 6.76, 28.71], [-0.8, 9.1, 37.9], [-2.66, 9.71, 36.34], [-0.8, 9.1, 34.8], [-1.44, 10.91, 31.8], [-2.88, 9.71, 30.22], [-1.38, 10.88, 28.65], [-1.74, 6.04, 37.9], [-3.61, 6.65, 36.34], [-1.74, 6.03, 34.8], [-2.37, 7.88, 31.81], [-3.87, 6.76, 30.28], [-2.34, 7.8, 28.7], [0.62, 3.59, 37.9], [-1.25, 4.2, 36.34], [0.62, 3.58, 34.8], [0.05, 5.46, 31.89], [-1.26, 4.15, 30.34], [-0.0, 5.47, 28.77], [-7.41, 7.87, 37.9], [1.12, 1.75, 36.34], [-7.41, 7.87, 34.8], [-7.94, 9.72, 31.82], [0.94, 1.86, 30.28], [-7.93, 9.75, 28.74], [-5.05, 5.42, 37.9], [-6.91, 6.03, 36.34], [-5.05, 5.42, 34.8], [-5.71, 7.23, 31.82], [-7.09, 5.97, 30.23], [-5.68, 7.24, 28.67]], "largest_force_eV_per_A": 0.076}, "notes_on_the_results": {"warnings": ["HfZrO₄'s bare levels, and so the dipole, are those of its partly filled plane, and may be far from a real surface's. So may the line-up, where the crystals hardly bond."]}, "run_times": ["structure search with the learned potential PET-MAD and D3 (246 atoms): 408 s on 16 vCPUs (Intel Xeon).", "r²SCAN+rVV10 potentials and edges of a bulk crystal in our DFT code (12 atoms): 6 s on 16 vCPUs (AMD EPYC).", "HSE06 band edges of a bulk crystal in our DFT code (12 atoms): 9 s on 16 vCPUs (AMD EPYC).", "r²SCAN+rVV10 relaxation of a slab in our DFT code, 5 runs (66 to 246 atoms): 38 to 1,943 s each on 16 vCPUs (Intel Xeon).", "r²SCAN+rVV10 single point of a slab in our DFT code, 2 runs (246 atoms): 320 to 591 s each on 60 vCPUs (AMD EPYC).", "r²SCAN+rVV10 single point of a slab in our DFT code, 3 runs (66 to 180 atoms): 38 to 589 s each on 16 vCPUs (Intel Xeon)."]}